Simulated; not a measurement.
{"material": "I4/mmm Pt₂Si(100) on P-3m1 BaMg₂Bi₂(10-11)", "family": "metals on semiconductors and insulators", "design": {"substrate": "BaMg2Bi2", "film": "Pt2Si", "fit": 1}, "method": "One abrupt interface between two stoichiometric slabs in vacuum, at 0 K, with the film strained to the substrate. Indices are on the axes of each space group's standard setting. Each crystal was relaxed beforehand in r²SCAN+rVV10 in VASP. The learned potential PET-MAD ranked its faces and endings, and with D3 chose the arrangement, and but for magnetic metals and some other magnets set the film's thinning and inner displacements and each slab's far face, which DFT holds as they are. r²SCAN+rVV10 in our DFT code (PAW, 480 eV, dipole correction) relaxed up to 6 Å on each side of the interface, and the same atoms of each slab alone, for up to three pairs of endings. The values are those of the pair with the highest work of separation less the cost of its two cuts, which is the potential's. Band edges are those of the unstrained bulk crystals in HSE06, plus any spin–orbit shift, lined up by the atoms' potentials in each slab's middle, and followed to the interface along any field there. The spin–orbit shifts of BaMg₂Bi₂ are HSE06's own, on that build. They're how far the whole zone's edges move, against the mean potential, when the coupling is turned on.", "check_against_measurements": {"summary": "The barriers were compared with published measurements on 249 pairs, whatever face was measured and with a pair's two barriers related by its measured gap, and were 0.45 eV off for electrons and 0.53 for holes (root mean square), with the largest misses on wide gaps. Their differences between two substrates under one metal beat predicting none, though for electrons only narrowly without the gaps of over 5 eV, but those between two metals on one substrate didn't: they were 0.44 eV off against 0.38, though 70% of those measured at 0.2 eV or more had the right sign. The works were compared with those of 62 pairs, mostly from liquid drops on ceramics or glass and then raised by 28% (the median by which the solid metals' calculated surface energies exceed their liquids' measured surface tensions), and were 0.76 J/m² too high on average, most of all on nitrides, SiC and diamond, and their differences were worse than predicting none (1.04 against 0.54 J/m²). The dipole is unchecked. Where two metals' barriers were calculated to differ by 0.65 eV or more, the measured difference was typically a third of that, so a ranking of metals is the calculation's, and may not hold in real contacts. The 25 electron barriers that were calculated at 0.6 eV or less, with 1.5 eV or more for holes, were 0.5 eV too low on average. About a fifth of the library was added after this comparison: most of its magnets, ordered alloys and semimetals, every crystal of over 24 atoms, and those with Pr, Nd or a noble gas. Eleven electron barriers with those metals, seven of them Cr's, were then 0.77 eV off, or 0.43 without Cr on BN, which was 2.2 eV too low. Three more were stopped unfinished.", "properties": {"electron barrier": {"bar": "missed, with an error in a change of substrate of 0.63 eV, against a bar of 0.40 and 1.31 for predicting no change", "least_change_taken_as_resolved": "0.65 eV"}, "hole barrier": {"bar": "missed, with an error in a change of substrate of 0.80 eV, against a bar of 0.40 and 1.71 for predicting no change", "least_change_taken_as_resolved": "0.8 eV"}}, "failed": {"a barrier's change between two metals on one substrate": "an error of 0.44 eV, against a bar of 0.40 and 0.38 for predicting no change", "work of separation": "an error in a change of 1.04 J/m², against a bar of 0.45 and 0.54 for predicting no change"}}, "known_limit": "Against measurements of liquid metals on crystals with a gap, this method's works of separation did worse than predicting no change. They are those of ideal, clean faces, and can be many times the measured ones, above all on diamond, SiC and nitrides.", "warnings": ["Nothing tests how far the two crystals would react in time, or whether this interface could be grown. Other faces, endings or oxygen contents can give very different values."], "caution": "Some of these results are doubtful; see the notes after them.", "substrate": {"formula": "BaMg2Bi2", "space_group": "P-3m1", "lattice_lengths_A": [4.86, 4.86, 8.248], "face": "(10-11)", "cells_in_the_ending": 1, "outer_planes_before_relaxing": "Mg, BaBi at 1.0 Å, Bi at 1.3 Å, Mg at 2.2 Å", "on_the_relaxed_bare_face": "each element's outermost atom lies at a depth of 0.0 Å for Mg, 0.3 Å for Bi and 0.6 Å for Ba", "hse06_gap_eV": 0.49, "r2scan_rvv10_gap_without_spin_orbit_coupling_eV": 1.05, "spin_orbit_coupling_included": true, "bare_ionisation_energy_eV": 3.27, "bare_electron_affinity_eV": 2.78}, "film": {"formula": "Pt2Si", "space_group": "I4/mmm", "lattice_lengths_A": [3.938, 3.938, 5.954], "face": "(100)", "cells_in_the_ending": 1, "outer_planes_before_relaxing": "Pt₂Si, Pt₂Si at 2.0 Å", "on_the_relaxed_bare_face": "each element's outermost atom lies at a depth of 0.0 Å for Si and 0.1 Å for Pt", "note": "The lattice lengths are the unstrained crystal's, and the bare levels the strained film's.", "bare_work_function_eV": 5.33}, "fit": "4 cells of Pt₂Si(100) on 2 of BaMg₂Bi₂(10-11), with [02-1] along [2-1-1-3], in 90.0 Å² and 132 atoms; the film is strained by −0.8% and −3.3% in the plane and +2.6% along its normal", "values": {"electron_barrier_eV": 0.38, "hole_barrier_eV": 0.11, "work_of_separation_J_per_m2": 1.45, "shortest_distance_across_A": 2.68, "interface_dipole_eV": 2.17}, "standard_errors": {}, "definitions": {"electron_barrier_eV": "The substrate's conduction edge less the Fermi level.", "hole_barrier_eV": "The Fermi level less the substrate's valence edge.", "work_of_separation_J_per_m2": "The energy to part the interface into two relaxed slabs, with the film still strained.", "shortest_distance_across_A": "The shortest distance between an atom of the substrate and one of the film.", "interface_dipole_eV": "How far joining raises the film's levels against the substrate's, from where a common vacuum level puts them."}, "search": ["the learned potential PET-MAD, with D3's dispersion, relaxed 32 placings, and has a work of separation of 1.51 J/m² for this one", "BaMg₂Bi₂ ends, before relaxing and in one cell of its face, in Mg, BaBi at 1.0 Å, Bi at 1.3 Å, Mg at 2.2 Å", "Pt₂Si ends, before relaxing and in one cell of its face, in Pt₂Si, Pt₂Si at 2.0 Å"], "other_endings": [], "bonding": "shortest distance across 2.68 Å (Pt–Mg, the film's atom first); contacts within 1.17 times their covalent radii and 0.7 Å of both atoms' shortest: Pt–Mg 6.7 per nm² at 2.68–2.97 Å, Si–Mg 1.1 per nm² at 2.70 Å, Pt–Bi 5.6 per nm² at 2.89–3.32 Å, Pt–Ba 2.2 per nm² at 3.00–3.04 Å, Si–Bi 1.1 per nm² at 3.01 Å, Si–Ba 1.1 per nm² at 3.57 Å", "structure": {"cell_A": [[2.43, 9.26, 0.0], [-9.721, 0.0, 0.0], [0.0, 0.0, 46.08]], "symbols": "Mg Bi Ba Bi Mg Mg Bi Ba Bi Mg Mg Bi Ba Bi Mg Mg Bi Ba Bi Mg Mg Bi Ba Bi Mg Mg Bi Ba Bi Mg Mg Bi Ba Bi Mg Mg Bi Ba Bi Mg Mg Bi Ba Bi Mg Mg Bi Ba Bi Mg Mg Bi Ba Bi Mg Mg Bi Ba Bi Mg Pt Pt Si Pt Pt Si Pt Pt Si Pt Pt Si Pt Pt Si Pt Pt Si Pt Pt Si Pt Pt Si Pt Pt Si Pt Pt Si Pt Pt Si Pt Pt Si Pt Pt Si Pt Pt Si Pt Pt Si Pt Pt Si Pt Pt Si Pt Pt Si Pt Pt Si Pt Pt Si Pt Pt Si Pt Pt Si Pt Pt Si Pt Pt Si", "substrate_atoms": 60, "positions_from_the_learned_potential_A": [[-2.43, 4.9, 6.86], [-4.86, 6.36, 7.15], [-2.43, 8.95, 7.44], [-2.43, 2.22, 7.68], [-4.86, 3.63, 8.58], [-4.86, 6.78, 10.08], [-2.43, 8.27, 10.94], [-2.43, 1.61, 11.22], [-4.86, 4.19, 11.48], [-2.43, 5.66, 12.3], [-2.43, 8.73, 13.89], [-2.43, 0.94, 14.71], [-4.86, 3.52, 14.97], [-2.43, 6.1, 15.23], [-4.86, 7.57, 16.05], [-2.43, 1.38, 17.64], [-4.86, 2.85, 18.46], [-2.43, 5.43, 18.72], [-4.86, 8.02, 18.98], [-4.86, 0.22, 19.8], [-4.86, 3.3, 21.39], [-2.43, 4.76, 22.21], [-4.86, 7.33, 22.5], [-4.84, 0.65, 22.74], [-2.39, 2.11, 23.41], [-2.47, 5.2, 25.14], [-4.97, 6.61, 26.0], [-2.62, 9.24, 26.31], [-2.45, 2.49, 26.35], [-4.91, 3.79, 26.82], [-7.29, 4.9, 6.86], [-0.0, 6.36, 7.15], [-7.29, 8.95, 7.44], [-7.29, 2.22, 7.68], [-0.0, 3.63, 8.58], [0.0, 6.78, 10.08], [-7.29, 8.27, 10.94], [-7.29, 1.61, 11.22], [-0.0, 4.19, 11.48], [-7.29, 5.66, 12.3], [-7.29, 8.73, 13.89], [-7.29, 0.94, 14.71], [-0.0, 3.52, 14.97], [-7.29, 6.1, 15.23], [0.0, 7.57, 16.05], [-7.29, 1.38, 17.64], [0.0, 2.85, 18.46], [-7.29, 5.43, 18.72], [-0.0, 8.02, 18.98], [0.0, 0.22, 19.8], [-0.0, 3.3, 21.39], [-7.29, 4.76, 22.21], [-0.0, 7.33, 22.5], [0.02, 0.65, 22.71], [-7.26, 2.11, 23.42], [-7.45, 5.26, 25.2], [-0.13, 6.73, 25.99], [2.36, 9.14, 26.2], [-7.53, 2.61, 26.37], [-0.53, 4.35, 27.6], [0.09, 3.34, 39.17], [-1.67, 5.6, 39.16], [-2.31, 3.32, 39.22], [-3.22, 4.47, 37.14], [-1.41, 2.18, 37.14], [-8.69, 2.16, 37.27], [0.13, 3.3, 35.15], [-1.72, 5.67, 35.15], [-2.31, 3.32, 35.16], [-3.19, 4.45, 33.13], [-1.4, 2.19, 33.15], [-8.68, 2.17, 33.14], [0.12, 3.28, 31.13], [-1.68, 5.66, 31.12], [-2.3, 3.33, 31.03], [-3.2, 4.45, 28.99], [-1.37, 2.2, 29.01], [-8.64, 2.17, 29.13], [-6.6, 5.66, 39.17], [1.37, 7.92, 39.16], [0.73, 5.63, 39.22], [-0.18, 6.78, 37.14], [-8.09, 4.49, 37.14], [-5.65, 4.48, 37.27], [-6.55, 5.61, 35.15], [1.32, 7.98, 35.15], [0.73, 5.64, 35.16], [-0.18, 6.76, 33.15], [-8.11, 4.51, 33.12], [-5.65, 4.49, 33.15], [-6.56, 5.69, 31.17], [1.28, 7.93, 31.15], [0.72, 5.62, 31.0], [-0.18, 6.74, 28.9], [-8.02, 4.49, 29.11], [-5.6, 4.59, 29.32], [-2.95, 1.03, 39.17], [-4.7, 3.29, 39.16], [-5.35, 1.0, 39.22], [-6.26, 2.15, 37.14], [-2.02, 9.12, 37.14], [0.42, 9.11, 37.27], [-2.9, 0.98, 35.15], [-4.76, 3.35, 35.15], [-5.35, 1.01, 35.16], [-6.23, 2.14, 33.15], [-2.04, 9.14, 33.12], [0.41, 9.11, 33.15], [-2.89, 1.02, 31.16], [-4.72, 3.32, 31.16], [-5.35, 1.01, 30.99], [-6.2, 2.28, 29.0], [-1.93, 8.97, 29.22], [0.41, 9.11, 29.2], [-3.56, 7.97, 39.17], [-7.74, 0.97, 39.16], [-5.95, 7.95, 39.22], [-6.86, 9.1, 37.14], [-5.05, 6.81, 37.14], [-2.62, 6.79, 37.27], [-3.51, 7.93, 35.15], [-7.8, 1.04, 35.15], [-5.96, 7.95, 35.16], [-6.85, 9.09, 33.12], [-5.07, 6.83, 33.16], [-2.62, 6.8, 33.14], [-3.58, 7.91, 31.14], [-7.74, 1.05, 31.14], [-5.96, 7.98, 31.02], [-6.96, 9.2, 29.22], [-5.01, 6.86, 28.89], [-2.63, 6.74, 29.17]], "relaxed_positions_A": [[-2.43, 4.9, 6.86], [-4.86, 6.36, 7.15], [-2.43, 8.95, 7.44], [-2.43, 2.22, 7.68], [-4.86, 3.63, 8.58], [-4.86, 6.78, 10.08], [-2.43, 8.27, 10.94], [-2.43, 1.61, 11.22], [-4.86, 4.19, 11.48], [-2.43, 5.66, 12.3], [-2.43, 8.73, 13.89], [-2.43, 0.94, 14.71], [-4.86, 3.52, 14.97], [-2.43, 6.1, 15.23], [-4.86, 7.57, 16.05], [-2.43, 1.38, 17.64], [-4.86, 2.85, 18.46], [-2.43, 5.43, 18.72], [-4.86, 8.02, 18.98], [-4.86, 0.22, 19.8], [-4.86, 3.3, 21.39], [-2.43, 4.76, 22.21], [-4.85, 7.33, 22.5], [-4.82, 0.66, 22.74], [-2.37, 2.12, 23.43], [-2.47, 5.19, 25.15], [-4.96, 6.65, 26.01], [-2.61, 9.26, 26.34], [-2.48, 2.48, 26.35], [-4.91, 3.8, 26.83], [-7.29, 4.9, 6.86], [-0.0, 6.36, 7.15], [-7.29, 8.95, 7.44], [-7.29, 2.22, 7.68], [-0.0, 3.63, 8.58], [0.0, 6.78, 10.08], [-7.29, 8.27, 10.94], [-7.29, 1.61, 11.22], [0.0, 4.19, 11.48], [-7.29, 5.66, 12.3], [-7.29, 8.73, 13.89], [-7.29, 0.94, 14.71], [0.0, 3.52, 14.97], [-7.29, 6.1, 15.23], [0.0, 7.57, 16.05], [-7.29, 1.38, 17.64], [0.0, 2.85, 18.46], [-7.29, 5.43, 18.72], [0.0, 8.02, 18.98], [0.0, 0.22, 19.8], [0.0, 3.3, 21.39], [-7.29, 4.76, 22.21], [-0.0, 7.34, 22.51], [0.04, 0.65, 22.7], [-7.23, 2.11, 23.42], [-7.43, 5.27, 25.2], [-0.11, 6.73, 25.99], [2.38, 9.17, 26.2], [-7.54, 2.62, 26.39], [-0.6, 4.34, 27.65], [0.07, 3.33, 39.19], [-1.68, 5.59, 39.18], [-2.32, 3.3, 39.24], [-3.23, 4.45, 37.16], [-1.42, 2.16, 37.16], [-8.7, 2.15, 37.29], [0.12, 3.28, 35.17], [-1.73, 5.65, 35.17], [-2.32, 3.31, 35.18], [-3.21, 4.44, 33.12], [-1.41, 2.18, 33.16], [-8.69, 2.16, 33.15], [0.11, 3.27, 31.13], [-1.7, 5.66, 31.11], [-2.3, 3.32, 31.05], [-3.22, 4.44, 29.04], [-1.4, 2.17, 29.01], [-8.68, 2.16, 29.14], [-6.61, 5.64, 39.19], [1.36, 7.9, 39.18], [0.72, 5.62, 39.24], [-0.19, 6.77, 37.16], [-8.1, 4.48, 37.16], [-5.67, 4.46, 37.29], [-6.56, 5.6, 35.17], [1.3, 7.97, 35.17], [0.71, 5.62, 35.18], [-0.2, 6.76, 33.16], [-8.12, 4.51, 33.13], [-5.66, 4.47, 33.16], [-6.57, 5.68, 31.16], [1.26, 7.91, 31.14], [0.71, 5.61, 31.0], [-0.18, 6.74, 28.9], [-8.06, 4.49, 29.08], [-5.62, 4.57, 29.33], [-2.96, 1.01, 39.19], [-4.72, 3.27, 39.18], [-5.36, 0.99, 39.24], [-6.27, 2.14, 37.16], [-2.03, 9.11, 37.16], [0.41, 9.09, 37.29], [-2.92, 0.97, 35.17], [-4.77, 3.34, 35.17], [-5.36, 0.99, 35.18], [-6.25, 2.13, 33.16], [-2.05, 9.12, 33.12], [0.41, 9.09, 33.16], [-2.89, 1.01, 31.17], [-4.74, 3.29, 31.16], [-5.36, 0.98, 31.02], [-6.24, 2.27, 29.0], [-1.93, 8.96, 29.25], [0.4, 9.09, 29.18], [-3.57, 7.96, 39.19], [-7.76, 0.96, 39.18], [-5.97, 7.93, 39.24], [-6.88, 9.08, 37.16], [-5.07, 6.79, 37.16], [-2.63, 6.78, 37.29], [-3.53, 7.91, 35.17], [-7.81, 1.02, 35.17], [-5.97, 7.94, 35.18], [-6.87, 9.07, 33.12], [-5.08, 6.81, 33.16], [-2.64, 6.78, 33.15], [-3.59, 7.88, 31.14], [-7.74, 1.05, 31.13], [-5.97, 7.97, 31.02], [-6.97, 9.19, 29.22], [-5.03, 6.83, 28.9], [-2.64, 6.73, 29.13]], "largest_force_eV_per_A": 0.017}, "notes_on_the_results": {"warnings": ["The comparison with measurements had no search of the whole zone, and took every spin–orbit shift from r²SCAN, so it doesn't test how the edges of BaMg₂Bi₂ are found here."]}, "run_times": ["structure search with the learned potential PET-MAD and D3 (132 atoms): 182 s on 16 vCPUs (AMD EPYC).", "r²SCAN+rVV10 potentials and edges of a bulk crystal in our DFT code (5 atoms): 4 s on 16 vCPUs (AMD EPYC).", "HSE06 band edges of a bulk crystal in our DFT code (5 atoms): 9 s on 16 vCPUs (AMD EPYC).", "r²SCAN+rVV10 relaxation of a slab in our DFT code, 3 runs (60 to 132 atoms): 44 to 338 s each on 16 vCPUs (AMD EPYC).", "r²SCAN+rVV10 single point of a slab in our DFT code, 3 runs (60 to 132 atoms): 86 to 436 s each on 16 vCPUs (AMD EPYC, Intel Xeon).", "HSE06 band edges of BaMg₂Bi₂, at listed points and over the zone, in our DFT code (5 atoms): 14 s on 16 vCPUs (Intel Xeon).", "HSE06 band edges of BaMg₂Bi₂ over the zone, without and with spin–orbit coupling, each started from r²SCAN, in our DFT code (5 atoms): 392 s on 16 vCPUs (Intel Xeon)."]}